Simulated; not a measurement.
{"series": "Adsorption of GaMe3 on hydroxylated HfO₂", "what_changes": "its form and face", "about": "These values are gathered from the members' own records, and the series may have further members that aren't given here. A pair of members is compared in the methods that have both. The methods disagree on it if two put it in opposite orders, each by more than any stated margin, and it's otherwise too close to tell if one is within that margin. Signs are counted likewise. A percentage is null where the mean size is within the margin. Agreement between methods doesn't show that they're right.", "quantities": [{"quantity": "adsorption energy, in eV", "methods_and_checks": ["Plane-wave PAW DFT, with one adsorbate in a periodic slab's cell. A learned potential proposed the poses, r²SCAN+rVV10 relaxed the best, and the other functionals took its lowest structure, which they relaxed again on metals and left as it was elsewhere, so another form may be lower in them. Each value is for the lowest structure found in which the adsorbate stays whole, counted from the clean slab and the free adsorbate, and is negative for binding. A member that reacted in every start, or in effect in its lowest structure, is missing. Reactions weren't searched for and no barrier was calculated, so a member with no remark on a lower product may be only metastable too. Members can also differ in their cell, as each one's coverage shows, and unlike surfaces in their slab's thickness and in how fully they're ended."], "members": [{"member": "hydroxylated monoclinic HfO₂(-111), with 2.3 terminal OH and 2.3 bridging OH per nm²", "note": "0.8 per nm²; Ga bonded to the surface's O at 2.07 Å; its class is unchecked against measurements", "r²SCAN+rVV10": -1.34, "rev-vdW-DF2": -0.99, "RPBE-D3": -0.95, "HSE06-D3": -1.36, "ωB97M-V": -1.35}, {"member": "hydroxylated monoclinic HfO₂(001), with 7.6 bridging OH per nm²", "note": "0.9 per nm²; Ga bonded to the surface's O at 2.06 Å; its class is unchecked against measurements", "r²SCAN+rVV10": -1.18, "rev-vdW-DF2": -0.87, "RPBE-D3": -0.83, "HSE06-D3": -1.24, "ωB97M-V": -1.2}, {"member": "amorphous HfO₂ with 6.7 OH per nm²", "note": "0.8 per nm²; Ga bonded to the surface's O at 2.05 Å; its class is unchecked against measurements", "r²SCAN+rVV10": -1.17, "rev-vdW-DF2": -0.88, "RPBE-D3": -0.88, "HSE06-D3": -1.23, "ωB97M-V": -1.12}], "agreement": {"margin": 0.05, "all methods": {"on_each_member's_sign": {"agree": 3, "disagree": 0}, "on_each_pair's_order": {"agree": 2, "disagree": 0, "too_close_to_tell": 1}}, "rev-vdW-DF2 against r²SCAN+rVV10": {"on_each_member's_sign": {"agree": 3, "disagree": 0}, "on_each_pair's_order": {"agree": 2, "disagree": 0, "too_close_to_tell": 1}, "mean_difference": 0.317, "mean_absolute_difference_as_percent_of_the_mean_size": 25.7, "mean_absolute_difference_in_changes_between_members_as_percent_of_their_mean_size": 35.3}, "RPBE-D3 against r²SCAN+rVV10": {"on_each_member's_sign": {"agree": 3, "disagree": 0}, "on_each_pair's_order": {"agree": 2, "disagree": 0, "too_close_to_tell": 1}, "mean_difference": 0.343, "mean_absolute_difference_as_percent_of_the_mean_size": 27.9, "mean_absolute_difference_in_changes_between_members_as_percent_of_their_mean_size": 58.8}, "HSE06-D3 against r²SCAN+rVV10": {"on_each_member's_sign": {"agree": 3, "disagree": 0}, "on_each_pair's_order": {"agree": 2, "disagree": 0, "too_close_to_tell": 1}, "mean_difference": -0.0467, "mean_absolute_difference_as_percent_of_the_mean_size": 3.8, "mean_absolute_difference_in_changes_between_members_as_percent_of_their_mean_size": 23.5}, "ωB97M-V against r²SCAN+rVV10": {"on_each_member's_sign": {"agree": 3, "disagree": 0}, "on_each_pair's_order": {"agree": 2, "disagree": 0, "too_close_to_tell": 1}, "mean_difference": 0.00667, "mean_absolute_difference_as_percent_of_the_mean_size": 2.2, "mean_absolute_difference_in_changes_between_members_as_percent_of_their_mean_size": 41.2}}}]}